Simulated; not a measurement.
{"formula": "Cs2MgMnH6", "space_group": "P-3m1", "property": "effective masses", "method": {"name": "r²SCAN without spin–orbit coupling or phonons, as the bare bands' conductivity masses, averaged over each edge's carriers at 300 K", "program": "The DFT code and BoltzTraP2 26.3.1", "known_error": "We have no test on magnets or on bands as narrow as its holes', whose masses depend strongly on the functional, and whose real carriers often hop as small polarons."}, "notes": ["A carrier's mass is the harmonic mean over directions.", "The distance to the next band is the least at one k-point, among the states within 0.1 eV of the edge.", "The masses are averaged over magnetic domains.", "The moments are held in their order, which a real crystal may have lost at 300 K. Another order, even of nearly the same energy, can halve or double a heavy mass.", "Values are capped at 50 mₑ. A heavier mass is only rough, and the interpolation's noise can make it far too light.", "The remaining notes are on the crystal's structure and ground state.", "r²SCAN can choose the wrong magnetic order, or give one to a crystal that really has none."], "caution": "Some of these results are doubtful; see the notes after them.", "structure": {"cell": {"a": 6.338, "c": 4.907}, "sites": [["Cs", "2d", "1/3", "2/3", 0.2663], ["Mg", "1a", 0, 0, 0], ["Mn", "1b", 0, 0, 0.5], ["H", "6i", 0.1251, 0.8749, 0.7061]], "relaxed_in": "r²SCAN", "starting_structure": "a guess, made by putting other elements into another crystal's structure, and relaxing or resizing it with learned potentials"}, "values": {"electron_mass_mₑ": 1.7, "electron_masses_by_direction_mₑ": {"in the ab plane": 1.7, "along c": 1.8}, "electron_density_of_states_mass_mₑ": 3.1, "effective_density_of_conduction_states_at_300_K_per_cm3": 1.4e+20, "distance_to_the_next_conduction_band_of_its_spin_eV": 0.46, "hole_mass_mₑ": "over 50", "hole_masses_by_direction_mₑ": {"in the ab plane": "over 50", "along c": 42}, "hole_density_of_states_mass_mₑ": 23, "effective_density_of_valence_states_at_300_K_per_cm3": 2.7e+21, "distance_to_the_next_valence_band_of_its_spin_eV": 0.41}, "ground_state": {"method": "r²SCAN", "program": "dft", "energy_above_hull_meV_per_atom": 7, "magnetic_order": "antiferromagnetic"}, "notes_on_the_results": {"notes": ["Holes: 96 mₑ in the ab plane and 41.8 along c, with a harmonic mean of 67. Their density-of-states mass, with all bands and valleys, is 22.8 mₑ. At the edge's own wavevector, the next band of its spin lies 0.46 eV lower. Among the states within 0.1 eV of the edge, that vertical distance falls to about 0.41 eV.", "The gap of these bands, 1.00 eV, is well under HSE06's, 2.57, but HSE06 can overstate the gaps of such compounds, so either may be the nearer.", "The magnetic cell is twice as large as the crystal's primitive cell. That folds the bands, so the next band can be the same one, brought from another wavevector.", "The remaining notes are on the crystal's structure and ground state.", "In its magnetic order, a distortion strains the crystal by up to 0.9% and shifts atoms by up to 0.03 Å, which is averaged out in the structure that is given.", "Without a U, the gap in r²SCAN of a compound with moments on an open d shell can be several times too narrow."]}, "run_times": {"this_property": ["r²SCAN single point with band energies, 5 runs (20 atoms, 135 k-points, spin-polarised): from 17 s (bands at 55 k-points) to 30 s (bands at 320 k-points) on 16 vCPUs (AMD EPYC), summing to 2.0 min.", "BoltzTraP2, band interpolation and Boltzmann transport (20 atoms, 8 bands, 507 irreducible k-points): 6 s on 4 vCPUs (Intel Xeon).", "Together these used 33 vCPU-minutes."]}}